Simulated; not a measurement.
{"series": "Adsorption of water and the alcohols, ROH, on TiN(111), with a full layer of O in the places of the next N, and H on one O in three, beyond DFT", "what_changes": "the group R", "about": "These values are gathered from the members' own records, and the series may have further members that aren't given here. A pair of members is compared in the methods that have both. The methods disagree on it if two put it in opposite orders, each by more than any stated margin, and it's otherwise too close to tell if one is within that margin. Signs are counted likewise. A percentage is null where the mean size is within the margin. Agreement between methods doesn't show that they're right.", "quantities": [{"quantity": "adsorption energy, in eV", "methods_and_checks": ["Plane-wave PAW DFT, with one adsorbate in a periodic slab's cell. A learned potential proposed the poses, r²SCAN+rVV10 relaxed the best, and the other functionals took its lowest structure, which they relaxed again on metals and left as it was elsewhere, so another form may be lower in them. Each value is for the lowest structure found in which the adsorbate stays whole, counted from the clean slab and the free adsorbate, and is negative for binding. A member that reacted in every start, or in effect in its lowest structure, is missing. Reactions weren't searched for and no barrier was calculated, so a member with no remark on a lower product may be only metastable too. Members can also differ in their cell, as each one's coverage shows, and unlike surfaces in their slab's thickness and in how fully they're ended. The methods beyond DFT are single points on r²SCAN+rVV10's structures. The RPA takes the whole slab and PBEsol's orbitals, and rSE adds renormalised single excitations. A CCSD(T)-corrected value is RPA+rSE's on the slab, or failing that r²SCAN+rVV10's, plus CCSD(T)'s difference from it on a capped cluster."], "members": [{"member": "H2O", "note": "1.1 per nm²; hydrogen-bonded; in r²SCAN+rVV10 its class is unchecked against measurements; in RPA its class is unchecked against measurements", "RPA": -0.51, "r²SCAN+rVV10": -0.66, "rev-vdW-DF2": -0.6, "vdW-DF2": -0.52}, {"member": "EtOH", "note": "1.1 per nm²; hydrogen-bonded; in r²SCAN+rVV10 its class is unchecked against measurements; in RPA its class is unchecked against measurements", "RPA": -0.65, "r²SCAN+rVV10": -0.79, "rev-vdW-DF2": -0.74, "vdW-DF2": -0.67}], "agreement": {"margin": 0.05, "all methods": {"on_each_member's_sign": {"agree": 2, "disagree": 0}, "on_each_pair's_order": {"agree": 1, "disagree": 0}}, "r²SCAN+rVV10 against RPA": {"on_each_member's_sign": {"agree": 2, "disagree": 0}, "on_each_pair's_order": {"agree": 1, "disagree": 0}, "mean_difference": -0.145, "mean_absolute_difference_as_percent_of_the_mean_size": 25.0, "mean_absolute_difference_in_changes_between_members_as_percent_of_their_mean_size": 7.1}, "rev-vdW-DF2 against RPA": {"on_each_member's_sign": {"agree": 2, "disagree": 0}, "on_each_pair's_order": {"agree": 1, "disagree": 0}, "mean_difference": -0.09, "mean_absolute_difference_as_percent_of_the_mean_size": 15.5, "mean_absolute_difference_in_changes_between_members_as_percent_of_their_mean_size": 0.0}, "vdW-DF2 against RPA": {"on_each_member's_sign": {"agree": 2, "disagree": 0}, "on_each_pair's_order": {"agree": 1, "disagree": 0}, "mean_difference": -0.015, "mean_absolute_difference_as_percent_of_the_mean_size": 2.6, "mean_absolute_difference_in_changes_between_members_as_percent_of_their_mean_size": 7.1}}}]}